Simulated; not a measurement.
{"formula": "FrCdCl3", "space_group": "Pm-3m", "property": "effective masses", "method": {"name": "r²SCAN+rVV10 without spin–orbit coupling or phonons, as the bare bands' conductivity masses, averaged over each edge's carriers at 300 K", "program": "The DFT code and BoltzTraP2 26.3.1", "known_error": "In our tests against HSE06 with spin–orbit coupling, r²SCAN's mean masses were 8% off for the electrons of 12 semiconductors and 13% off for the holes of nine, which were mostly too light."}, "notes": ["The distance to the next band is the least at one k-point, among the states within 0.1 eV of the edge.", "Spin–orbit coupling splits a degenerate valence top, and in our tests on nine cubic crystals made the holes' density-of-states mass 1.8 times lighter.", "The remaining notes are on the crystal's structure and ground state.", "Nearly all the compounds of Fr from which the hull is built are copies of like elements' compounds, so a missing competing phase is likelier than usual.", "The gap of a halide in r²SCAN+rVV10 is typically 25 to 35% too narrow, by our tests."], "values": {"electron_mass_mₑ": 0.28, "electron_density_of_states_mass_mₑ": 0.27, "effective_density_of_conduction_states_at_300_K_per_cm3": 3.6e+18, "conduction_bottom_at": "Γ", "distance_to_the_next_conduction_band_eV": 3.85, "hole_mass_mₑ": 0.89, "hole_density_of_states_mass_mₑ": 4.9, "effective_density_of_valence_states_at_300_K_per_cm3": 2.7e+20, "valence_top_at": "R", "distance_to_the_next_valence_band_eV": 0.0}, "structure": {"cell": {"a": 5.243}, "sites": [["Fr", "1a", 0, 0, 0], ["Cd", "1b", 0.5, 0.5, 0.5], ["Cl", "3c", 0, 0.5, 0.5]], "relaxed_in": "r²SCAN+rVV10", "starting_structure": "a guess, made by putting other elements into another crystal's structure, with its cell estimated from like compounds, by learned potentials and a fit to DFT's volumes"}, "ground_state": {"method": "r²SCAN+rVV10", "program": "dft", "energy_above_hull_meV_per_atom": 0, "magnetic_order": "none"}, "notes_on_the_results": {"notes": ["Two bands meet at the valence top, to within 5 meV."]}, "run_times": {"this_property": ["r²SCAN+rVV10 single point with band energies, 3 runs (5 atoms, 54 k-points): from 4 s (bands at 28 k-points) to 12 s (bands at 83 k-points) on 4 vCPUs, summing to 25 s.", "r²SCAN+rVV10 single point with band energies, 3 runs (5 atoms, 54 k-points): from 7 s (bands at 243 k-points) to 9 s (bands at 320 k-points) on 16 vCPUs (Intel Xeon), summing to 23 s.", "BoltzTraP2, band interpolation and Boltzmann transport (5 atoms, 6 bands, 450 irreducible k-points): 16 s on 4 vCPUs (Intel Xeon).", "Together these used 8.9 vCPU-minutes."]}}